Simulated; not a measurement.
{"formula": "BaTi2F10", "space_group": "C2/c", "property": "band gap", "method": {"name": "HSE06, without phonons or spin–orbit coupling, but for the values that name the coupling", "program": "dft", "known_error": "We have no test on such crystals, and in our tests on other compounds of early transition metals HSE06 was usually wider than the measured gap, mostly an edge of absorption, by 0.4 to 1.0 eV."}, "notes": ["Coordinates of k are in the reciprocal axes of the conventional cell."], "values": {"band_gap_eV": 6.2, "gap_type": "direct", "valence_top_at": "Γ", "conduction_bottom_at": "Γ", "least_direct_gap_eV": 6.2, "band_gap_with_spin_orbit_eV": 6.2}, "structure": {"cell": {"a": 6.016, "b": 14.763, "c": 8.387, "beta": 107.08}, "sites": [["Ba", "4e", 0, 0.0763, 0.25], ["Ti", "8f", 0.1936, 0.343, 0.1061], ["F", "4e", 0, 0.294, 0.25], ["F", "4e", 0, 0.8026, 0.25], ["F", "8f", 0.0814, 0.3607, 0.552], ["F", "8f", 0.1621, 0.208, 0.0757], ["F", "8f", 0.1835, 0.059, 0.9854], ["F", "8f", 0.2258, 0.4294, 0.2674]], "relaxed_in": "r²SCAN", "starting_structure": "a guess, made by putting other elements into another crystal's structure, and relaxing or resizing it with learned potentials"}, "ground_state": {"method": "r²SCAN", "program": "dft", "energy_above_hull_meV_per_atom": 32, "band_gap_eV": 4.58, "magnetic_order": "none"}, "notes_on_the_results": {"notes": ["The valence bands are as high at a point near k = (0.2, 0, 0.2), to within 0.01 eV.", "Spin–orbit coupling doesn't change the gap in r²SCAN on this structure, and so is taken not to change HSE06's."]}, "run_times": {"this_property": ["HSE06 single point with band energies (26 atoms, 20 k-points, bands at 5 k-points): 34 s on 16 vCPUs (AMD EPYC).", "r²SCAN+SOC single point with band energies (26 atoms, 40 k-points, with a search for the band edges over many further k-points): 32 s on 16 vCPUs (AMD EPYC).", "Together these used 18 vCPU-minutes.", "Of these, the runs added for a study of the band edges with spin–orbit coupling (methods run: r²SCAN+SOC) used 8.5 vCPU-minutes.", "A calculation may also rest on runs that weren't added for it."]}}